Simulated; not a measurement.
{"property": "segregation of a dopant, solute or vacancy to a planar fault", "host": "GaN", "host_structure": "wurtzite", "fault": "extrinsic stacking fault on (0 0 0 1)", "guest": "Se on a site of N, at a charge of +1", "series": ["Guests on sites of N at the extrinsic stacking fault on (0 0 0 1) in wurtzite GaN"], "definition": "A segregation energy is that of the cell with the guest at a site, less that with it at the reference, 13.9 Å from the fault's middle. A negative one means that the fault binds the guest. The cell has a uniform background of opposite charge, and no free carriers. The record is for this charge alone, which needn't be the stable one. The fault is polar: in r²SCAN an electron's potential energy steps by −0.287 eV across it, as the height rises towards the cation face. So a positive guest lies 0.287 eV higher anywhere above the fault, until free carriers screen the step. Its energies are shifted to count from the crystal on the other side, with the repeated cell's own field taken out. Every method takes r²SCAN's step, so they agree more than they otherwise would.", "method": "r²SCAN, with plane waves and PAW, in a fixed periodic cell of 264 sites, in which the faults lie 29 Å apart and the guest 11.0 Å from its images. The learned potential PET-MAD, which knows no charge, relaxed 24 starts, with the guest or its neighbours pushed off each site. r²SCAN relaxed every atom, from each ideal site, shaken and without symmetry. The plane waves faded out smoothly about a cutoff of 510 eV, with Gaussian smearing of 0.01 eV, and energies are taken to zero width. The k-mesh was 2×2×1, shifted off Γ. The DFT code's search for lower electronic states ran on each final structure, and included magnetic ones. HSE06 and PBEsol repeated the main sites as single points on r²SCAN's structures, at 480 and 480 eV. The structures were scaled by 1.000 for PBEsol, which brings the pure host to that functional's own volume. There is no spin–orbit coupling, and no vibration or temperature. Neighbours are listed out to 2.37 Å, or to 1.22 times the nearest one's distance if that is more.", "known_errors": "No segregation energy has been checked against a measurement. Wider or longer cells moved ten guests' energies by 0.003 eV (3%) on average, and at most by 0.019. A search with about three times the starts, and harder shakes, changed one of 32 cases drawn at random by over 0.01 eV: an interstitial H, by 0.08. None of those guests had a lone pair.", "segregation_energy_on_the_site_nearest_the_fault's_middle_eV": {"r2SCAN": 0.129, "HSE06": 0.117, "PBEsol": 0.145}, "agreement": "The methods agree on the sign. They span 0.028, or 21% of their mean size.", "lowest_site_near_the_fault": {"height_ang": -4.21, "segregation_energy_eV": {"r2SCAN": -0.027, "HSE06": -0.04, "PBEsol": -0.011}}, "sites": [{"height_ang": 0.98, "segregation_energy_eV": {"r2SCAN": 0.129, "HSE06": 0.117, "PBEsol": 0.145}, "r2SCAN": {"without_the_guest": {"stacking": "cubic", "neighbours_ang": "3 Ga at 1.947, 1 Ga at 1.953", "bader_charge_e": -1.66}, "neighbours_ang": "3 Ga at 2.313, 1 Ga at 2.329", "move_off_the_site_ang": 0.02, "bader_charge_e": -0.91, "gap_on_a_mesh_that_misses_the_band_edges_eV": 2.66}}, {"height_ang": -1.62, "segregation_energy_eV": {"r2SCAN": -0.001, "HSE06": -0.026, "PBEsol": 0.021}, "r2SCAN": {"without_the_guest": {"stacking": "cubic", "neighbours_ang": "3 Ga at 1.947, 1 Ga at 1.954", "bader_charge_e": -1.66}, "neighbours_ang": "3 Ga at 2.314, 1 Ga at 2.343", "move_off_the_site_ang": 0.04, "bader_charge_e": -0.91, "gap_on_a_mesh_that_misses_the_band_edges_eV": 2.73}}, {"height_ang": 3.57, "segregation_energy_eV": {"r2SCAN": 0.253}, "r2SCAN": {"without_the_guest": {"stacking": "cubic", "neighbours_ang": "3 Ga at 1.948, 1 Ga at 1.953", "bader_charge_e": -1.66}, "neighbours_ang": "3 Ga at 2.317, 1 Ga at 2.324", "move_off_the_site_ang": 0.04, "bader_charge_e": -0.92, "gap_on_a_mesh_that_misses_the_band_edges_eV": 2.65}}, {"height_ang": -4.21, "segregation_energy_eV": {"r2SCAN": -0.027, "HSE06": -0.04, "PBEsol": -0.011}, "r2SCAN": {"without_the_guest": {"stacking": "hexagonal", "neighbours_ang": "3 Ga at 1.946, 1 Ga at 1.952", "bader_charge_e": -1.66}, "neighbours_ang": "3 Ga at 2.314, 1 Ga at 2.345", "move_off_the_site_ang": 0.03, "bader_charge_e": -0.92, "gap_on_a_mesh_that_misses_the_band_edges_eV": 2.79}}, {"height_ang": -11.99, "segregation_energy_eV": {"r2SCAN": 0.0}, "r2SCAN": {"without_the_guest": {"stacking": "hexagonal", "neighbours_ang": "4 Ga at 1.948", "bader_charge_e": -1.67}, "neighbours_ang": "3 Ga at 2.317, 1 Ga at 2.341", "move_off_the_site_ang": 0.05, "bader_charge_e": -0.93, "gap_on_a_mesh_that_misses_the_band_edges_eV": 2.88}}, {"height_ang": 13.94, "role": "the reference", "stands_at_eV": 0.287, "r2SCAN": {"without_the_guest": {"stacking": "hexagonal", "neighbours_ang": "4 Ga at 1.948", "bader_charge_e": -1.67}, "neighbours_ang": "3 Ga at 2.317, 1 Ga at 2.340", "move_off_the_site_ang": 0.05, "bader_charge_e": -0.93, "gap_on_a_mesh_that_misses_the_band_edges_eV": 2.81}}], "clean_fault_r2SCAN": {"energy_mJ_per_m2": 78.7, "expansion_along_the_normal_ang": 0.013, "volume_for_each_site_ang3": 11.38}, "perfect_crystal_r2SCAN": {"space_group": "P6_3mc (186)", "unstrained_cell_to_which_the_indices_refer": {"a_ang": 3.184, "b_ang": 3.184, "c_ang": 5.184, "alpha": 90.0, "beta": 90.0, "gamma": 120.0}, "bulk_modulus_at_fixed_shape_and_sites_GPa": 197, "unstrained_gap_eV": 2.37}, "structures_r2SCAN": {"about": "The atoms are those nearest the guest, in Å from it, with z along the fault's normal.", "cell_ang": [[9.551, -5.514, 0.0], [0.0, 11.029, 0.0], [0.0, 0.0, 28.526]], "at_a_height_of_0.98_ang": ["Se 0.000 0.000 0.000", "Ga 1.884 1.088 0.786", "Ga 0.000 -2.176 0.786", "Ga -1.884 1.088 0.786", "Ga 0.000 0.000 -2.329", "N 1.631 2.817 0.013", "N 3.255 0.003 0.013", "N -1.624 -2.821 0.013", "N 1.625 -2.821 0.013", "N -3.255 0.004 0.013", "N -1.631 2.817 0.013", "N -1.631 -0.942 -2.656", "N 0.000 1.883 -2.656", "N 1.631 -0.942 -2.656", "N 1.631 0.942 2.679", "N 0.000 -1.884 2.679", "N -1.632 0.942 2.679"], "at_the_reference": ["Se 0.000 0.000 0.000", "Ga -1.879 1.085 0.815", "Ga 0.000 -2.169 0.815", "Ga 1.879 1.085 0.815", "Ga 0.000 0.000 -2.340", "N -1.636 0.944 -2.632", "N 0.000 -1.888 -2.632", "N 1.635 0.944 -2.632", "N 1.634 2.814 0.043", "N 3.254 0.008 0.043", "N -1.620 -2.822 0.043", "N 1.620 -2.822 0.043", "N -3.254 0.008 0.043", "N -1.634 2.814 0.043", "Ga 0.000 0.000 3.279", "N -1.629 0.940 2.704", "N 0.000 -1.880 2.704", "N 1.628 0.940 2.704"]}, "run_times": ["r²SCAN relaxation of the perfect crystal, in the DFT code (4 atoms): 12 s on 8 vCPUs (AMD EPYC).", "r²SCAN relaxation of a fault, with single points of it and of the perfect crystal, in the DFT code, 2 runs (22 to 42 atoms): 70 to 102 s each on 16 vCPUs (AMD EPYC).", "a search of a guest's sites and forms on the learned potential PET-MAD (264 atoms): 255 s on 16 vCPUs (AMD EPYC).", "r²SCAN runs of the wide cell without a guest, in the DFT code, 2 runs (264 atoms): 52 to 280 s each on 16 vCPUs (AMD EPYC, Intel Xeon).", "r²SCAN relaxation and single point of a guest at one site, in the DFT code, 6 runs (264 atoms): 543 to 1,486 s each on 16 vCPUs (AMD EPYC, Intel Xeon).", "HSE06 single points on r²SCAN's structures, in the DFT code (264 atoms): 141 s on one H100.", "PBEsol search for the perfect crystal's volume, in the DFT code (4 atoms): 4 s on 8 vCPUs (AMD EPYC).", "PBEsol single points on r²SCAN's structures, in the DFT code, 4 runs (264 atoms): 284 to 859 s each on 16 vCPUs (Intel Xeon, Intel Xeon 6975P-C)."]}